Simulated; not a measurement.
{"formula": "AlPSe4", "space_group": "I222", "property": "band gap", "method": {"name": "HSE06, without phonons or spin–orbit coupling, but for the values that name the coupling", "program": "dft", "known_error": "In our tests on 150 semiconductors to which it gave 1 to 4 eV, HSE06 missed the measured gap by 0.3 eV on average, and was up to about 1 eV too narrow in ionic ones."}, "notes": ["HSE06's band edges were sought on its k-mesh, at points where the ground state's bands lie at or near their edges, and where its own levels pointed to a narrower gap. So a place that symmetry doesn't fix is usually taken from those bands, and is only rough.", "Coordinates of k are in the reciprocal axes of the conventional cell."], "caution": "The crystal's structure or ground state is in some doubt; see the notes after the results.", "structure": {"cell": {"a": 5.965, "b": 6.012, "c": 9.348}, "sites": [["Al", "2a", 0, 0, 0], ["P", "2b", 0.5, 0, 0], ["Se", "8k", 0.2274, 0.287, 0.371]], "relaxed_in": "r²SCAN+rVV10", "starting_structure": "a guess, made by putting other elements into another crystal's structure, and relaxing or resizing it with learned potentials"}, "values": {"band_gap_eV": 2.21, "gap_type": "indirect", "valence_top_at": "near k = (0, 0.62, 0)", "conduction_bottom_at": "zone-boundary point k = (0, 0, 1)", "least_direct_gap_eV": 2.4, "least_direct_gap_at": "zone-boundary point k = (0, 0, 1)", "band_gap_with_spin_orbit_eV": 2.2}, "ground_state": {"method": "r²SCAN+rVV10", "program": "dft", "energy_above_hull_meV_per_atom": 18, "band_gap_eV": 1.56, "magnetic_order": "none"}, "notes_on_the_results": {"notes": ["The gap with spin–orbit coupling is HSE06's, less the 0.01 eV that the coupling takes from the gap in r²SCAN on this structure.", "The remaining notes are on the crystal's structure and ground state.", "The crystal lies 18 meV per atom above another structure of this formula, one built by analogy with a form of AlPS₄, in space group P-42c."]}, "run_times": {"this_property": ["HSE06 single point with band energies (6 atoms, 4×4×4 k-mesh, bands at 1 k-point): 13 s on 16 vCPUs (AMD EPYC).", "r²SCAN single point, 2 runs (6 atoms): 9 s (72 k-points) and 12 s (245 k-points) on 4 vCPUs (AMD EPYC).", "r²SCAN single point with band energies, 2 runs (6 atoms, 72 k-points): 12 s (bands at 11 k-points) and 23 s (bands at 78 k-points) on 4 vCPUs (AMD EPYC).", "r²SCAN+SOC single point with band energies (6 atoms, 72 k-points, with a search for the band edges over many further k-points): 21 s on 16 vCPUs (Intel Xeon).", "Together these used 13 vCPU-minutes.", "Of these, the runs added for a study of the band edges with spin–orbit coupling (methods run: r²SCAN, r²SCAN+SOC) used 9.3 vCPU-minutes.", "A calculation may also rest on runs that weren't added for it."]}}